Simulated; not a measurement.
{"formula": "FrRbH2Cl4", "space_group": "I422", "property": "effective masses", "method": {"name": "r²SCAN+rVV10 without spin–orbit coupling or phonons, as the bare bands' conductivity masses, averaged over each edge's carriers at 300 K", "program": "The DFT code and BoltzTraP2 26.3.1", "known_error": "In our tests against HSE06 with spin–orbit coupling, r²SCAN's mean masses were 8% off for the electrons of 12 semiconductors and 13% off for the holes of nine, which were mostly too light."}, "notes": ["A carrier's mass is the harmonic mean over directions.", "The distance to the next band is the least at one k-point, among the states within 0.1 eV of the edge.", "Spin–orbit coupling on its heavy atoms can change the masses markedly.", "Spin–orbit coupling splits a degenerate valence top, and can make the holes' density-of-states mass lighter.", "Coordinates of k are in the reciprocal axes of the conventional cell.", "The remaining notes are on the crystal's structure and ground state.", "Nearly all the compounds of Fr from which the hull is built are copies of like elements' compounds, so a missing competing phase is likelier than usual.", "The gap of a halide in r²SCAN+rVV10 is typically 25 to 35% too narrow, by our tests.", "With spin–orbit coupling a gap in r²SCAN+rVV10 is usually too narrow, so it needn't be nearer the real one than the gap without."], "caution": "Some of these results are doubtful; see the notes after them.", "values": {"electron_mass_mₑ": 0.42, "electron_masses_by_direction_mₑ": {"in the ab plane": 0.43, "along c": 0.4}, "electron_density_of_states_mass_mₑ": 0.42, "effective_density_of_conduction_states_at_300_K_per_cm3": 6.8e+18, "conduction_bottom_at": "Γ", "distance_to_the_next_conduction_band_eV": 1.12, "hole_mass_mₑ": 2.6, "hole_masses_by_direction_mₑ": {"in the ab plane": 1.9, "along c": 9.1}, "hole_density_of_states_mass_mₑ": 5.7, "effective_density_of_valence_states_at_300_K_per_cm3": 3.5e+20, "valence_top_at": "Γ", "distance_to_the_next_valence_band_eV": 0.0}, "structure": {"cell": {"a": 7.233, "c": 8.687}, "sites": [["Fr", "2a", 0, 0, 0], ["Rb", "2b", 0, 0, 0.5], ["H", "4d", 0, 0.5, 0.25], ["Cl", "8j", 0.1521, 0.6521, 0.25]], "relaxed_in": "r²SCAN+rVV10", "starting_structure": "a guess, made by putting other elements into another crystal's structure, with its cell estimated from like compounds, by learned potentials and a fit to DFT's volumes"}, "ground_state": {"method": "r²SCAN+rVV10", "program": "dft", "energy_above_hull_meV_per_atom": 12, "magnetic_order": "none"}, "notes_on_the_results": {"notes": ["Two bands meet at the valence top, to within 5 meV.", "With spin–orbit coupling the valence top is at a point near k = (0, 0, 0.17), so the holes' masses may differ from these."]}, "run_times": {"this_property": ["r²SCAN+rVV10 single point with band energies, 3 runs (8 atoms, 75 k-points): from 8 s (bands at 1 k-point) to 13 s (bands at 30 k-points) on 4 vCPUs (AMD EPYC), summing to 32 s.", "r²SCAN+rVV10 single point with band energies, 4 runs (8 atoms, 75 k-points): from 12 s (bands at 320 k-points) to 22 s (bands at 250 k-points) on 16 vCPUs, summing to 67 s.", "BoltzTraP2, band interpolation and Boltzmann transport (8 atoms, 7 bands, 435 irreducible k-points): 13 s on 4 vCPUs (Intel Xeon).", "Together these used 21 vCPU-minutes."]}}